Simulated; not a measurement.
{"material": "Pm-3m ScPt(110) on Fm-3m Rb₂Se(110)", "family": "metals on semiconductors and insulators", "design": {"substrate": "Rb2Se", "film": "ScPt", "fit": 1}, "method": "One abrupt interface between two stoichiometric slabs in vacuum, at 0 K, with the film strained to the substrate. Indices are on the axes of each space group's standard setting. Each crystal was relaxed beforehand in r²SCAN+rVV10 in VASP. The learned potential PET-MAD ranked its faces and endings, and with D3 chose the arrangement, and but for magnetic metals and some other magnets set the film's thinning and inner displacements and each slab's far face, which DFT holds as they are. r²SCAN+rVV10 in our DFT code (PAW, 480 eV, dipole correction) relaxed up to 6 Å on each side of the interface, and the same atoms of each slab alone, for up to three pairs of endings. The values are those of the pair with the highest work of separation less the cost of its two cuts, which is the potential's less what the bare slabs gain in DFT. Band edges are those of the unstrained bulk crystals in HSE06, plus any spin–orbit shift from r²SCAN in VASP, lined up by the atoms' potentials in each slab's middle, and followed to the interface along any field there.", "check_against_measurements": {"summary": "The barriers were compared with published measurements on 249 pairs, whatever face was measured and with a pair's two barriers related by its measured gap, and were 0.45 eV off for electrons and 0.53 for holes (root mean square), with the largest misses on wide gaps. Their differences between two substrates under one metal beat predicting none, though for electrons only narrowly without the gaps of over 5 eV, but those between two metals on one substrate didn't: they were 0.44 eV off against 0.38, though 70% of those measured at 0.2 eV or more had the right sign. The works were compared with those of 62 pairs, mostly from liquid drops on ceramics or glass and then raised by 28% (the median by which the solid metals' calculated surface energies exceed their liquids' measured surface tensions), and were 0.76 J/m² too high on average, most of all on nitrides, SiC and diamond, and their differences were worse than predicting none (1.04 against 0.54 J/m²). The dipole is unchecked. Where two metals' barriers were calculated to differ by 0.65 eV or more, the measured difference was typically a third of that, so a ranking of metals is the calculation's, and may not hold in real contacts. The 25 electron barriers that were calculated at 0.6 eV or less, with 1.5 eV or more for holes, were 0.5 eV too low on average. About a fifth of the library was added after this comparison: most of its magnets, ordered alloys and semimetals, every crystal of over 24 atoms, and those with Pr, Nd or a noble gas. Eleven electron barriers with those metals, seven of them Cr's, were then 0.77 eV off, or 0.43 without Cr on BN, which was 2.2 eV too low. Three more were stopped unfinished.", "properties": {"electron barrier": {"bar": "missed, with an error in a change of substrate of 0.63 eV, against a bar of 0.40 and 1.31 for predicting no change", "least_change_taken_as_resolved": "0.65 eV"}, "hole barrier": {"bar": "missed, with an error in a change of substrate of 0.80 eV, against a bar of 0.40 and 1.71 for predicting no change", "least_change_taken_as_resolved": "0.8 eV"}}, "failed": {"a barrier's change between two metals on one substrate": "an error of 0.44 eV, against a bar of 0.40 and 0.38 for predicting no change", "work of separation": "an error in a change of 1.04 J/m², against a bar of 0.45 and 0.54 for predicting no change"}}, "known_limit": "Against measurements of liquid metals on crystals with a gap, this method's works of separation did worse than predicting no change. They are those of ideal, clean faces, and can be many times the measured ones, above all on diamond, SiC and nitrides. Our DFT code often warns that a k-mesh, which is shifted off Γ, lacks the crystal's symmetry. For 107 bulk crystals with that warning, the HSE06 gaps were within 0.1 eV of VASP's. Its effect on the slabs is untested.", "warnings": ["Nothing tests how far the two crystals would react in time, or whether this interface could be grown. Other faces, endings or oxygen contents can give very different values."], "caution": "Some of these results are doubtful; see the notes after them.", "substrate": {"formula": "Rb2Se", "space_group": "Fm-3m", "lattice_lengths_A": [7.993, 7.993, 7.993], "face": "(110)", "cells_in_the_ending": 1, "outer_planes_before_relaxing": "Rb₂Se, Rb₂Se at 2.8 Å", "on_the_relaxed_bare_face": "each element's outermost atom lies at a depth of 0.0 Å for Rb and 0.2 Å for Se", "hse06_gap_eV": 2.63, "r2scan_rvv10_gap_without_spin_orbit_coupling_eV": 2.12, "spin_orbit_coupling_included": true, "bare_ionisation_energy_eV": 4.09, "bare_electron_affinity_eV": 1.46}, "film": {"formula": "ScPt", "space_group": "Pm-3m", "lattice_lengths_A": [3.282, 3.282, 3.282], "face": "(110)", "cells_in_the_ending": 1, "outer_planes_before_relaxing": "ScPt, ScPt at 2.3 Å", "on_the_relaxed_bare_face": "each element's outermost atom lies at a depth of 0.0 Å for Sc and 0.3 Å for Pt", "note": "The lattice lengths are the unstrained crystal's, and the bare levels the strained film's.", "bare_work_function_eV": 3.7}, "fit": "3 cells of ScPt(110) on 1 of Rb₂Se(110), with [1-11] along [1-10], in 45.2 Å² and 51 atoms; the film is strained by −0.6% and −0.6% in the plane and +0.8% along its normal", "values": {"electron_barrier_eV": 0.25, "hole_barrier_eV": 2.38, "work_of_separation_J_per_m2": 0.77, "shortest_distance_across_A": 2.92, "interface_dipole_eV": 1.99}, "standard_errors": {"electron_barrier_eV": 0.2, "hole_barrier_eV": 0.2, "interface_dipole_eV": 0.2}, "definitions": {"electron_barrier_eV": "The substrate's conduction edge less the Fermi level.", "hole_barrier_eV": "The Fermi level less the substrate's valence edge.", "work_of_separation_J_per_m2": "The energy to part the interface into two relaxed slabs, with the film still strained.", "shortest_distance_across_A": "The shortest distance between an atom of the substrate and one of the film.", "interface_dipole_eV": "How far joining raises the film's levels against the substrate's, from where a common vacuum level puts them.", "standard_errors": "Rough allowances for tied endings, a field in a slab, charge in r²SCAN's bands or a semimetal's gap on the k-mesh. They aren't statistical, and leave out the method's own error."}, "search": ["the learned potential PET-MAD, with D3's dispersion, relaxed 32 placings, and has a work of separation of 0.84 J/m² for this one", "Rb₂Se ends, before relaxing and in one cell of its face, in Rb₂Se, Rb₂Se at 2.8 Å", "ScPt ends, before relaxing and in one cell of its face, in ScPt, ScPt at 2.3 Å"], "other_endings": [], "bonding": "shortest distance across 2.92 Å (Sc–Se, the film's atom first); contacts within 1.17 times their covalent radii and 0.7 Å of both atoms' shortest: Sc–Se 4.4 per nm² at 2.92–2.94 Å, Pt–Rb 4.4 per nm² at 3.39–3.40 Å, Sc–Rb 4.4 per nm² at 3.75–3.78 Å", "structure": {"cell_A": [[5.652, 0.0, 0.0], [0.0, 7.993, 0.0], [0.0, 0.0, 43.2]], "symbols": "Rb Rb Se Rb Rb Se Rb Rb Se Rb Rb Se Rb Rb Se Rb Rb Se Rb Rb Se Sc Pt Sc Pt Sc Pt Sc Pt Sc Pt Sc Pt Sc Pt Sc Pt Sc Pt Sc Pt Sc Pt Sc Pt Sc Pt Sc Pt Sc Pt", "substrate_atoms": 21, "positions_from_the_learned_potential_A": [[2.82, 1.88, 7.03], [2.82, 6.1, 7.03], [5.64, 7.99, 7.23], [5.65, 5.97, 9.94], [5.65, 2.02, 9.93], [2.82, 4.0, 9.78], [2.83, 2.0, 12.71], [2.83, 5.99, 12.71], [0.0, 0.0, 12.71], [0.0, 5.99, 15.54], [0.0, 2.0, 15.54], [2.83, 4.0, 15.54], [2.83, 2.0, 18.36], [2.83, 5.99, 18.36], [0.0, 0.0, 18.36], [5.62, 5.97, 21.16], [0.03, 2.01, 21.16], [2.82, 3.99, 21.17], [3.01, 1.98, 23.9], [2.64, 6.01, 23.9], [0.0, 7.99, 24.24], [0.97, 1.28, 36.17], [3.8, 1.27, 35.91], [2.86, 7.93, 33.81], [1.92, 2.6, 33.85], [0.98, 1.27, 31.51], [3.8, 1.27, 31.51], [2.86, 7.93, 29.25], [1.8, 2.55, 29.21], [0.8, 1.29, 26.65], [3.66, 1.23, 27.16], [2.86, 3.94, 36.17], [0.03, 3.94, 35.91], [4.74, 2.6, 33.81], [3.8, 5.27, 33.85], [2.86, 3.94, 31.51], [0.03, 3.94, 31.51], [4.72, 2.6, 29.2], [3.93, 5.31, 29.2], [2.87, 3.94, 27.04], [0.05, 3.94, 27.04], [4.74, 6.61, 36.17], [1.92, 6.6, 35.91], [0.98, 5.27, 33.81], [0.03, 7.93, 33.85], [4.74, 6.6, 31.51], [1.92, 6.6, 31.51], [1.01, 5.27, 29.21], [0.03, 7.93, 29.05], [4.9, 6.6, 26.66], [2.04, 6.62, 27.16]], "relaxed_positions_A": [[2.82, 1.88, 7.03], [2.82, 6.1, 7.03], [5.64, 7.99, 7.23], [5.65, 5.97, 9.94], [5.65, 2.02, 9.93], [2.82, 4.0, 9.78], [2.83, 2.0, 12.71], [2.83, 5.99, 12.71], [0.0, 0.0, 12.71], [0.0, 5.99, 15.54], [0.0, 2.0, 15.54], [2.83, 4.0, 15.54], [2.83, 2.0, 18.36], [2.83, 5.99, 18.36], [0.0, 0.0, 18.36], [5.62, 5.97, 21.22], [0.05, 2.0, 21.23], [2.83, 3.98, 21.1], [3.04, 1.95, 23.85], [2.65, 5.99, 23.86], [0.02, 7.96, 24.21], [0.97, 1.28, 36.19], [3.8, 1.28, 35.93], [2.86, 7.94, 33.83], [1.91, 2.61, 33.87], [0.97, 1.28, 31.53], [3.8, 1.28, 31.53], [2.85, 7.94, 29.23], [1.83, 2.6, 29.22], [0.84, 1.27, 26.7], [3.69, 1.26, 27.13], [2.85, 3.95, 36.19], [0.03, 3.94, 35.93], [4.74, 2.61, 33.83], [3.8, 5.27, 33.87], [2.85, 3.94, 31.53], [0.03, 3.94, 31.53], [4.73, 2.6, 29.21], [3.88, 5.29, 29.22], [2.85, 3.94, 27.03], [0.03, 3.95, 27.05], [4.74, 6.61, 36.19], [1.91, 6.61, 35.93], [0.97, 5.27, 33.83], [0.03, 7.94, 33.87], [4.74, 6.61, 31.53], [1.91, 6.61, 31.53], [0.98, 5.29, 29.21], [0.03, 7.94, 29.12], [4.86, 6.62, 26.7], [2.02, 6.63, 27.13]], "largest_force_eV_per_A": 0.017}, "notes_on_the_results": {"warnings": ["The Fermi level has reached r²SCAN's own conduction band, whose carriers hold it back, so the barriers are less sure. The edges are read just behind the relaxed atoms."]}, "run_times": ["structure search with the learned potential PET-MAD and D3 (51 atoms): 117 s on 16 vCPUs (AMD EPYC).", "r²SCAN+rVV10 potentials and edges of a bulk crystal in our DFT code (3 atoms): 5 s on 16 vCPUs (AMD EPYC).", "HSE06 band edges of a bulk crystal in our DFT code (3 atoms): 5 s on 16 vCPUs (AMD EPYC).", "r²SCAN+rVV10 relaxation of a slab in our DFT code, 3 runs (21 to 51 atoms): 24 to 101 s each on 16 vCPUs (AMD EPYC).", "r²SCAN+rVV10 single point of a slab in our DFT code, 3 runs (21 to 51 atoms): 15 to 102 s each on 16 vCPUs (AMD EPYC)."]}